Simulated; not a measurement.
{"material": "R-3m B(11-20) on Fm-3m HfO₂(110)", "family": "junctions of semiconductors and insulators", "design": {"substrate": "HfO2 Fm-3m", "film": "B", "fit": 1}, "method": "One abrupt interface between two stoichiometric slabs in vacuum, at 0 K, with the film strained to the substrate. Indices are on the axes of each space group's standard setting. Each crystal was relaxed beforehand in r²SCAN+rVV10 in VASP. The learned potential PET-MAD ranked its faces and endings, and with D3 chose the arrangement, and but for magnetic metals and some other magnets set the film's thinning and inner displacements and each slab's far face, which DFT holds as they are. r²SCAN+rVV10 in our DFT code (PAW, 480 eV, dipole correction) relaxed up to 6 Å on each side of the interface, and the same atoms of each slab alone, for up to three pairs of endings. The values are those of the pair with the highest work of separation less the cost of its two cuts, which is the potential's less what the bare slabs gain in DFT. Band edges are those of the unstrained bulk crystals in HSE06, plus any spin–orbit shift from r²SCAN in VASP, lined up by the atoms' potentials in each slab's middle, and followed to the interface along any field there.", "check_against_measurements": {"summary": "The valence offsets were compared with published measurements on 103 pairs, whatever face was measured, and the conduction offsets on 40, many of them derived from measured gaps. They were 0.91 and 0.93 eV off (root mean square). Half of the valence offsets were within 0.38 eV, but 19 missed by over 1 eV, and the worst by 3.9 eV. Sorted afterwards, those with a face that is said to be made neutral by a partly filled plane, or with a warning of a field, did no better than predicting no change, and those with a gap of over 6 eV were about 1.2 eV off. The work and the dipole are unchecked. About a fifth of the library was added after this comparison: most of its magnets, ordered alloys and semimetals, every crystal of over 24 atoms, and those with Pr, Nd or a noble gas.", "properties": {"valence offset": {"bar": "missed, with a mean error in a change of 0.92 eV, against a bar of 0.35 and 1.76 for predicting no change", "least_change_taken_as_resolved": "0.95 eV"}, "conduction offset": {"bar": "missed, with a mean error in a change of 0.70 eV, against a bar of 0.35 and 1.42 for predicting no change", "least_change_taken_as_resolved": "0.95 eV"}}}, "known_limit": "Our DFT code often warns that a k-mesh, which is shifted off Γ, lacks the crystal's symmetry. For 107 bulk crystals with that warning, the HSE06 gaps were within 0.1 eV of VASP's. Its effect on the slabs is untested.", "warnings": ["Nothing tests how far the two crystals would react in time, or whether this interface could be grown. Other faces, endings or oxygen contents can give very different values."], "caution": "Some of these results are doubtful; see the notes after them.", "substrate": {"formula": "HfO2", "space_group": "Fm-3m", "lattice_lengths_A": [5.038, 5.038, 5.038], "face": "(110)", "cells_in_the_ending": 1, "outer_planes_before_relaxing": "HfO₂, HfO₂ at 1.8 Å", "on_the_relaxed_bare_face": "each element's outermost atom lies at a depth of 0.0 Å for O and 0.3 Å for Hf", "hse06_gap_eV": 5.43, "r2scan_rvv10_gap_without_spin_orbit_coupling_eV": 4.29, "spin_orbit_coupling_included": true, "bare_ionisation_energy_eV": 6.62, "bare_electron_affinity_eV": 1.18}, "film": {"formula": "B", "space_group": "R-3m", "lattice_lengths_A": [4.896, 4.896, 12.508], "face": "(11-20)", "cells_in_the_ending": 1, "outer_planes_before_relaxing": "B₂, B₂ at 0.6 Å, B₄ at 1.4 Å, B₄ at 2.4 Å (the cut goes through a plane of B₄, and leaves it partly filled, with B₂)", "note": "The lattice lengths are the unstrained crystal's, and the bare levels the strained film's.", "hse06_gap_eV": 2.05, "r2scan_rvv10_gap_without_spin_orbit_coupling_eV": 1.59, "spin_orbit_coupling_included": false, "bare_ionisation_energy_eV": 4.15, "bare_electron_affinity_eV": 2.1}, "fit": "1 cell of B(11-20) on 2 of HfO₂(110), with [1-10-1] along [001], in 35.9 Å² and 150 atoms; the film is strained by +2.9% and −1.3% in the plane and −0.3% along its normal", "values": {"valence_offset_eV": 3.49, "conduction_offset_eV": 0.11, "work_of_separation_J_per_m2": 3.09, "shortest_distance_across_A": 1.43, "interface_dipole_eV": 1.02, "alignment": "between types I and II, as the two conduction edges are nearly level"}, "standard_errors": {}, "definitions": {"valence_offset_eV": "The film's valence edge less the substrate's.", "conduction_offset_eV": "The film's conduction edge less the substrate's.", "work_of_separation_J_per_m2": "The energy to part the interface into two relaxed slabs, with the film still strained.", "shortest_distance_across_A": "The shortest distance between an atom of the substrate and one of the film.", "interface_dipole_eV": "How far joining raises the film's levels against the substrate's, from where a common vacuum level puts them."}, "search": ["the learned potential PET-MAD, with D3's dispersion, relaxed 32 placings, and has a work of separation of 3.37 J/m² for this one", "HfO₂ ends, before relaxing and in one cell of its face, in HfO₂, HfO₂ at 1.8 Å", "B ends, before relaxing and in one cell of its face, in B₂, B₂ at 0.6 Å, B₄ at 1.4 Å, B₄ at 2.4 Å (the cut goes through a plane of B₄, and leaves it partly filled, with B₂)"], "other_endings": [], "bonding": "shortest distance across 1.43 Å (B–O, the film's atom first); contacts within 1.17 times their covalent radii and 0.7 Å of both atoms' shortest: B–O 8.4 per nm² at 1.43–1.48 Å, B–Hf 13.9 per nm² at 2.31–2.96 Å", "structure": {"cell_A": [[0.0, 5.038, 0.0], [-7.125, 0.0, 0.0], [0.0, 0.0, 50.4]], "symbols": "Hf O O Hf O O Hf O O Hf O O Hf O O Hf O O Hf O O Hf O O Hf O O Hf O O Hf O O Hf O O Hf O O Hf O O Hf O O Hf O O Hf O O Hf O O Hf O O Hf O O Hf O O Hf O O B B B B B B B B B B B B B B B B B B B B B B B B B B B B B B B B B B B B B B B B B B B B B B B B B B B B B B B B B B B B B B B B B B B B B B B B B B B B B B B B B B B B", "substrate_atoms": 66, "positions_from_the_learned_potential_A": [[-7.12, 5.03, 7.29], [-1.78, 1.21, 7.04], [-1.78, 3.82, 7.03], [-1.78, 2.52, 8.69], [-7.12, 3.76, 8.86], [-3.56, 1.26, 8.86], [-3.56, 0.0, 10.71], [-1.78, 1.26, 10.64], [-1.78, 3.78, 10.64], [-1.78, 2.52, 12.43], [-3.56, 3.78, 12.43], [-0.0, 1.26, 12.43], [-3.56, 0.0, 14.21], [-1.78, 1.26, 14.21], [-1.78, 3.78, 14.21], [-1.78, 2.52, 15.99], [-3.56, 3.78, 15.99], [-3.56, 1.26, 15.99], [-3.56, 0.0, 17.77], [-1.78, 1.26, 17.77], [-1.78, 3.78, 17.77], [-1.78, 2.52, 19.55], [-3.56, 3.78, 19.55], [-3.56, 1.26, 19.55], [-3.54, 0.03, 21.31], [-1.71, 1.24, 21.48], [-1.78, 3.72, 21.24], [-1.69, 2.58, 23.11], [-3.31, 3.88, 23.15], [-3.62, 1.32, 23.16], [-3.68, 4.98, 24.93], [-1.83, 1.15, 24.93], [-0.69, 3.77, 25.95], [-3.56, 5.03, 7.29], [-5.34, 1.21, 7.04], [-5.34, 3.82, 7.03], [-5.34, 2.52, 8.69], [-3.56, 3.76, 8.86], [-7.12, 1.26, 8.86], [-0.0, 0.0, 10.71], [-5.34, 1.26, 10.64], [-5.34, 3.78, 10.64], [-5.34, 2.52, 12.43], [0.0, 3.78, 12.43], [-3.56, 1.26, 12.43], [0.0, 0.0, 14.21], [-5.34, 1.26, 14.21], [-5.34, 3.78, 14.21], [-5.34, 2.52, 15.99], [0.0, 3.78, 15.99], [0.0, 1.26, 15.99], [0.0, 0.0, 17.77], [-5.34, 1.26, 17.77], [-5.34, 3.78, 17.77], [-5.34, 2.52, 19.55], [0.0, 3.78, 19.55], [0.0, 1.26, 19.55], [-0.02, 5.0, 21.26], [-5.38, 1.22, 21.35], [-5.35, 3.78, 21.43], [-5.16, 2.59, 23.05], [-0.51, 4.29, 23.21], [-6.92, 1.72, 23.5], [-6.99, 0.18, 25.02], [-5.18, 1.09, 25.8], [-5.44, 4.1, 24.38], [-3.35, 3.08, 43.37], [-2.44, 1.67, 43.36], [-3.99, 1.7, 42.84], [-1.8, 3.05, 42.84], [-2.95, 4.09, 42.04], [-2.85, 0.66, 42.04], [-1.23, 1.55, 42.01], [-4.56, 3.2, 42.01], [-1.68, 3.16, 41.17], [-4.11, 1.59, 41.17], [-7.04, 0.65, 41.2], [-5.87, 4.11, 41.19], [-2.39, 1.63, 40.62], [-3.41, 3.13, 40.62], [-0.46, 4.11, 40.58], [-5.33, 0.65, 40.57], [-6.53, 1.55, 39.69], [-6.39, 3.22, 39.69], [-4.93, 4.2, 39.68], [-0.86, 0.57, 39.69], [-5.28, 0.68, 38.82], [-0.51, 4.09, 38.83], [-3.42, 3.12, 38.71], [-2.38, 1.64, 38.71], [-5.94, 4.16, 38.25], [-6.98, 0.6, 38.25], [-4.09, 1.58, 38.12], [-1.71, 3.19, 38.12], [-2.95, 4.07, 37.26], [-2.85, 0.69, 37.26], [-1.36, 1.65, 37.26], [-4.44, 3.12, 37.26], [-1.71, 3.19, 36.39], [-4.08, 1.58, 36.39], [-6.98, 0.6, 36.26], [-5.94, 4.16, 36.27], [-2.38, 1.65, 35.81], [-3.42, 3.12, 35.81], [-0.52, 4.1, 35.68], [-5.28, 0.67, 35.68], [-6.51, 1.55, 34.82], [-6.41, 3.21, 34.81], [-4.92, 4.17, 34.82], [-0.88, 0.6, 34.82], [-5.28, 0.67, 33.95], [-0.52, 4.1, 33.95], [-3.42, 3.12, 33.82], [-2.38, 1.64, 33.83], [-5.94, 4.16, 33.36], [-6.98, 0.6, 33.37], [-4.09, 1.58, 33.24], [-1.71, 3.19, 33.24], [-2.95, 4.07, 32.38], [-2.85, 0.69, 32.37], [-1.36, 1.65, 32.37], [-4.44, 3.12, 32.38], [-1.71, 3.19, 31.51], [-4.08, 1.58, 31.51], [-6.98, 0.6, 31.38], [-5.94, 4.16, 31.39], [-2.4, 1.63, 30.93], [-3.4, 3.13, 30.94], [-0.51, 4.08, 30.81], [-5.29, 0.68, 30.8], [-6.53, 1.55, 29.95], [-6.38, 3.22, 29.95], [-4.94, 4.21, 29.95], [-0.86, 0.56, 29.95], [-5.32, 0.67, 29.06], [-0.48, 4.09, 29.07], [-3.41, 3.13, 29.02], [-2.43, 1.64, 29.01], [-5.87, 4.12, 28.44], [-7.05, 0.64, 28.45], [-4.12, 1.61, 28.41], [-1.7, 3.17, 28.47], [-2.95, 4.07, 27.59], [-2.87, 0.7, 27.57], [-1.28, 1.59, 27.67], [-4.51, 3.21, 27.63], [-1.65, 3.16, 26.76], [-4.18, 1.73, 26.68], [-2.34, 1.67, 26.22], [-3.33, 3.14, 26.17]], "relaxed_positions_A": [[-7.12, 5.03, 7.29], [-1.78, 1.21, 7.04], [-1.78, 3.82, 7.03], [-1.78, 2.52, 8.69], [-7.12, 3.76, 8.86], [-3.56, 1.26, 8.86], [-3.56, 0.0, 10.71], [-1.78, 1.26, 10.64], [-1.78, 3.78, 10.64], [-1.78, 2.52, 12.43], [-3.56, 3.78, 12.43], [0.0, 1.26, 12.43], [-3.56, 0.0, 14.21], [-1.78, 1.26, 14.21], [-1.78, 3.78, 14.21], [-1.78, 2.52, 15.99], [-3.56, 3.78, 15.99], [-3.56, 1.26, 15.99], [-3.56, 0.0, 17.77], [-1.78, 1.26, 17.77], [-1.78, 3.78, 17.77], [-1.78, 2.52, 19.55], [-3.56, 3.78, 19.55], [-3.56, 1.26, 19.55], [-3.51, 0.03, 21.34], [-1.71, 1.46, 21.61], [-1.8, 4.11, 21.0], [-1.7, 2.34, 23.47], [-3.24, 3.66, 23.05], [-3.77, 1.12, 23.25], [-3.67, 4.71, 24.83], [-1.73, 0.68, 24.87], [-0.62, 3.28, 25.51], [-3.56, 5.03, 7.29], [-5.34, 1.21, 7.04], [-5.34, 3.82, 7.03], [-5.34, 2.52, 8.69], [-3.56, 3.76, 8.86], [-7.12, 1.26, 8.86], [-0.0, 0.0, 10.71], [-5.34, 1.26, 10.64], [-5.34, 3.78, 10.64], [-5.34, 2.52, 12.43], [0.0, 3.78, 12.43], [-3.56, 1.26, 12.43], [0.0, 0.0, 14.21], [-5.34, 1.26, 14.21], [-5.34, 3.78, 14.21], [-5.34, 2.52, 15.99], [0.0, 3.78, 15.99], [0.0, 1.26, 15.99], [0.0, 0.0, 17.77], [-5.34, 1.26, 17.77], [-5.34, 3.78, 17.77], [-5.34, 2.52, 19.55], [0.0, 3.78, 19.55], [0.0, 1.26, 19.55], [-0.02, 4.99, 21.34], [-5.41, 1.35, 21.28], [-5.28, 3.89, 21.41], [-5.36, 2.52, 22.99], [-0.2, 3.51, 22.82], [-6.79, 1.09, 23.55], [-6.83, 0.02, 25.34], [-5.04, 0.82, 25.9], [-5.44, 3.83, 24.53], [-3.11, 2.78, 43.29], [-2.2, 1.38, 43.28], [-3.75, 1.41, 42.77], [-1.56, 2.76, 42.77], [-2.7, 3.79, 41.97], [-2.6, 0.37, 41.97], [-0.98, 1.26, 41.93], [-4.32, 2.9, 41.93], [-1.44, 2.87, 41.09], [-3.86, 1.3, 41.1], [-6.8, 0.36, 41.12], [-5.63, 3.81, 41.11], [-2.14, 1.33, 40.54], [-3.16, 2.83, 40.54], [-0.22, 3.81, 40.5], [-5.09, 0.36, 40.5], [-6.29, 1.25, 39.61], [-6.15, 2.92, 39.61], [-4.69, 3.9, 39.6], [-0.62, 0.27, 39.61], [-5.04, 0.38, 38.74], [-0.27, 3.79, 38.75], [-3.18, 2.83, 38.63], [-2.14, 1.35, 38.63], [-5.7, 3.87, 38.17], [-6.74, 0.31, 38.17], [-3.84, 1.28, 38.05], [-1.47, 2.89, 38.04], [-2.71, 3.78, 37.18], [-2.6, 0.4, 37.18], [-1.11, 1.36, 37.18], [-4.2, 2.82, 37.18], [-1.47, 2.89, 36.31], [-3.84, 1.28, 36.31], [-6.74, 0.31, 36.19], [-5.7, 3.87, 36.19], [-2.14, 1.35, 35.73], [-3.18, 2.83, 35.73], [-0.28, 3.8, 35.6], [-5.03, 0.37, 35.6], [-6.27, 1.26, 34.74], [-6.17, 2.92, 34.74], [-4.68, 3.88, 34.74], [-0.64, 0.3, 34.74], [-5.03, 0.37, 33.87], [-0.28, 3.8, 33.87], [-3.18, 2.83, 33.75], [-2.14, 1.35, 33.75], [-5.7, 3.87, 33.29], [-6.74, 0.31, 33.29], [-3.84, 1.28, 33.16], [-1.47, 2.89, 33.16], [-2.71, 3.78, 32.3], [-2.6, 0.4, 32.3], [-1.11, 1.36, 32.3], [-4.2, 2.82, 32.3], [-1.47, 2.89, 31.43], [-3.84, 1.28, 31.43], [-6.74, 0.31, 31.3], [-5.7, 3.87, 31.31], [-2.15, 1.35, 30.85], [-3.16, 2.83, 30.85], [-0.27, 3.79, 30.72], [-5.04, 0.38, 30.73], [-6.28, 1.25, 29.85], [-6.15, 2.92, 29.86], [-4.69, 3.91, 29.87], [-0.62, 0.26, 29.86], [-5.06, 0.38, 28.98], [-0.24, 3.79, 28.96], [-3.14, 2.83, 28.9], [-2.15, 1.35, 28.9], [-5.62, 3.83, 28.36], [-6.78, 0.31, 28.36], [-3.86, 1.31, 28.35], [-1.43, 2.88, 28.29], [-2.71, 3.76, 27.44], [-2.67, 0.39, 27.49], [-1.07, 1.29, 27.51], [-4.28, 2.91, 27.54], [-1.48, 2.8, 26.56], [-3.98, 1.43, 26.65], [-2.21, 1.32, 26.12], [-3.14, 2.79, 26.02]], "largest_force_eV_per_A": 0.06}, "notes_on_the_results": {"warnings": ["B's bare levels, and so the dipole, are those of its partly filled plane, and may be far from a real surface's. So may the line-up, where the crystals hardly bond.", "The joined cell has rearranged, moving an atom of O in HfO₂ by 1.4 Å, and another search could end elsewhere."]}, "run_times": ["structure search with the learned potential PET-MAD and D3 (150 atoms): 671 s on 16 vCPUs (AMD EPYC).", "r²SCAN+rVV10 potentials and edges of a bulk crystal in our DFT code, 2 runs (3 to 12 atoms): 4 to 7 s each on 16 vCPUs (AMD EPYC, Intel Xeon).", "HSE06 band edges of a bulk crystal in our DFT code, 2 runs (3 to 12 atoms): 7 to 8 s each on 16 vCPUs (Intel Xeon).", "r²SCAN+rVV10 relaxation of a slab in our DFT code, 3 runs (66 to 150 atoms): 97 to 1,003 s each on 16 vCPUs (Intel Xeon).", "r²SCAN+rVV10 single point of a slab in our DFT code, 3 runs (66 to 150 atoms): 26 to 224 s each on 16 vCPUs (AMD EPYC, Intel Xeon)."]}